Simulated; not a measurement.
{"property": "segregation of a dopant, solute or vacancy to a planar fault", "host": "InAs", "host_structure": "zinc-blende", "fault": "coherent twin boundary on (1 1 1)", "guest": "Zn on a site of In, at a charge of −1", "series": ["Guests on sites of In at the coherent twin boundary on (1 1 1) in zinc-blende InAs"], "definition": "A segregation energy is that of the cell with the guest at a site, less that with it at the reference, 8.4 Å from the fault's middle. A negative one means that the fault binds the guest. The twin is a rotated one, which keeps the crystal's polarity. The cell has a uniform background of opposite charge, and no free carriers. The record is for this charge alone, which needn't be the stable one. The fault is polar: in r²SCAN an electron's potential energy steps by +0.012 eV across it, as the height rises towards the cation face. So a negative guest lies 0.012 eV higher anywhere above the fault, until free carriers screen the step. Its energies are shifted to count from the crystal on the other side, with the repeated cell's own field taken out. Every method takes r²SCAN's step, so they agree more than they otherwise would.", "method": "r²SCAN, with plane waves and PAW, in a fixed periodic cell of 240 sites, in which the faults lie 18 Å apart and the guest 15.0 Å from its images. The learned potential PET-MAD, which knows no charge, relaxed 20 starts, with the guest or its neighbours pushed off each site. r²SCAN relaxed every atom, from each ideal site, shaken and without symmetry. The plane waves faded out smoothly about a cutoff of 390 eV, with Gaussian smearing of 0.01 eV, and energies are taken to zero width. The k-mesh was 2×2×1, shifted off Γ. The DFT code's search for lower electronic states ran on each final structure, and included magnetic ones. HSE06 and PBEsol repeated the main sites as single points on r²SCAN's structures, at 300 and 300 eV. The structures were scaled by 0.996 for PBEsol, which brings the pure host to that functional's own volume. There is no spin–orbit coupling, and no vibration or temperature. Neighbours are listed out to 3.23 Å, or to 1.22 times the nearest one's distance if that is more.", "known_errors": "No segregation energy has been checked against a measurement. Wider or longer cells moved ten guests' energies by 0.003 eV (3%) on average, and at most by 0.019. A search with about three times the starts, and harder shakes, changed one of 32 cases drawn at random by over 0.01 eV: an interstitial H, by 0.08. None of those guests had a lone pair.", "segregation_energy_on_the_site_nearest_the_fault's_middle_eV": {"r2SCAN": 0.021, "HSE06": 0.016, "PBEsol": 0.021}, "agreement": "The methods agree on the sign. They span 0.005, or 26% of their mean size.", "lowest_site_near_the_fault": {"height_ang": -4.86, "segregation_energy_eV": {"r2SCAN": 0.0, "HSE06": -0.001, "PBEsol": 0.0}}, "sites": [{"height_ang": -1.33, "segregation_energy_eV": {"r2SCAN": 0.021, "HSE06": 0.016, "PBEsol": 0.021}, "r2SCAN": {"without_the_guest": {"stacking": "hexagonal", "neighbours_ang": "3 As at 2.647, 1 As at 2.654", "bader_charge_e": 0.85}, "neighbours_ang": "3 As at 2.489, 1 As at 2.500", "move_off_the_site_ang": 0.0, "bader_charge_e": 0.62, "gap_on_a_mesh_that_misses_the_band_edges_eV": 1.08}}, {"height_ang": 2.21, "segregation_energy_eV": {"r2SCAN": 0.023, "HSE06": 0.021, "PBEsol": 0.021}, "r2SCAN": {"without_the_guest": {"stacking": "cubic", "neighbours_ang": "4 As at 2.645", "bader_charge_e": 0.85}, "neighbours_ang": "4 As at 2.487", "move_off_the_site_ang": 0.0, "bader_charge_e": 0.62, "gap_on_a_mesh_that_misses_the_band_edges_eV": 1.08}}, {"height_ang": -4.86, "segregation_energy_eV": {"r2SCAN": 0.0, "HSE06": -0.001, "PBEsol": 0.0}, "r2SCAN": {"without_the_guest": {"stacking": "cubic", "neighbours_ang": "4 As at 2.645", "bader_charge_e": 0.85}, "neighbours_ang": "4 As at 2.486", "move_off_the_site_ang": 0.01, "bader_charge_e": 0.61, "gap_on_a_mesh_that_misses_the_band_edges_eV": 1.09}}, {"height_ang": 5.73, "segregation_energy_eV": {"r2SCAN": 0.012}, "r2SCAN": {"without_the_guest": {"stacking": "cubic", "neighbours_ang": "4 As at 2.645", "bader_charge_e": 0.84}, "neighbours_ang": "4 As at 2.487", "move_off_the_site_ang": 0.0, "bader_charge_e": 0.61, "gap_on_a_mesh_that_misses_the_band_edges_eV": 1.1}}, {"height_ang": -8.38, "role": "the reference", "stands_at_eV": 0.0, "r2SCAN": {"without_the_guest": {"stacking": "cubic", "neighbours_ang": "4 As at 2.645", "bader_charge_e": 0.84}, "neighbours_ang": "4 As at 2.486", "move_off_the_site_ang": 0.01, "bader_charge_e": 0.61, "gap_on_a_mesh_that_misses_the_band_edges_eV": 1.1}}], "clean_fault_r2SCAN": {"energy_mJ_per_m2": 13.7, "expansion_along_the_normal_ang": 0.008, "volume_for_each_site_ang3": 28.51}, "perfect_crystal_r2SCAN": {"space_group": "F-43m (216)", "unstrained_cell_to_which_the_indices_refer": {"a_ang": 6.109, "b_ang": 6.109, "c_ang": 6.109, "alpha": 90.0, "beta": 90.0, "gamma": 90.0}, "bulk_modulus_at_fixed_shape_and_sites_GPa": 57, "unstrained_gap_eV": 0.09}, "structures_r2SCAN": {"about": "The atoms are those nearest the guest, in Å from it, with z along the fault's normal.", "cell_ang": [[12.959, -7.482, 0.0], [0.0, 14.964, 0.0], [0.0, 0.0, 35.287]], "at_a_height_of_-1.33_ang": ["Zn 0.000 0.000 0.000", "As 2.031 1.173 -0.830", "As -0.002 -2.347 -0.830", "As -2.033 1.173 -0.829", "As -0.002 -0.001 2.500", "In 2.150 1.242 -3.455", "In -0.001 -2.484 -3.455", "In -2.153 1.242 -3.454", "In 2.150 3.678 -0.020", "In 4.260 0.023 -0.020", "In 2.109 -3.701 -0.020", "In 2.107 1.217 3.498", "In -2.151 3.678 -0.020", "In -2.111 -3.702 -0.020", "In -0.002 -2.436 3.498", "In -4.262 0.023 -0.020", "In -2.111 1.217 3.498"], "at_the_reference": ["Zn 0.000 0.000 0.000", "As 2.031 1.173 -0.821", "As -0.002 0.001 2.487", "As -0.001 -2.347 -0.822", "As -2.033 1.173 -0.823", "In 2.150 1.240 -3.449", "In 2.107 -1.216 3.487", "In -2.153 1.240 -3.450", "In -2.110 -1.216 3.486", "In -0.001 -2.486 -3.449", "In -0.001 2.435 3.486", "In 4.261 0.026 -0.017", "In 2.108 -3.704 -0.018", "In 2.153 3.678 -0.017", "In -2.109 -3.704 -0.018", "In -2.154 3.678 -0.019", "In -4.263 0.026 -0.019"]}, "run_times": ["r²SCAN relaxation of the perfect crystal, in the DFT code (2 atoms): 10 s on 8 vCPUs (AMD EPYC).", "r²SCAN relaxation of a fault, with single points of it and of the perfect crystal, in the DFT code, 2 runs (20 to 40 atoms): 141 to 866 s each on 16 vCPUs (AMD EPYC, Intel Xeon).", "a search of a guest's sites and forms on the learned potential PET-MAD (240 atoms): 150 s on 16 vCPUs (AMD EPYC).", "r²SCAN runs of the wide cell without a guest, in the DFT code, 2 runs (240 atoms): 132 to 528 s each on 16 vCPUs (AMD EPYC, AMD EPYC 9755).", "r²SCAN relaxation and single point of a guest at one site, in the DFT code, 5 runs (240 atoms): 1,412 to 2,728 s each on 16 vCPUs (AMD EPYC, Intel Xeon).", "HSE06 single points on r²SCAN's structures, in the DFT code (240 atoms): 160 s on one H100.", "PBEsol search for the perfect crystal's volume, in the DFT code (2 atoms): 4 s on 8 vCPUs (AMD EPYC).", "PBEsol single points on r²SCAN's structures, in the DFT code, 4 runs (240 atoms): 664 to 987 s each on 16 vCPUs (Intel Xeon 6975P-C)."]}